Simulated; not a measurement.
{"reaction": "PtCl2(CO)2 + SiH3 → PtCl(CO)2 + SiH3Cl", "what": "Abstraction in the gas: SiH3 takes Cl from Pt.", "about": "One reaction of two uncharged molecules in the gas. The first is a precursor for atomic layer or chemical vapour deposition, a fragment of one or the product of its earlier exchanges, and the other a co-reactant, etchant, by-product or radical that it may meet. Such reactions run where doses overlap, and are only analogues of those on a surface. The reaction was listed by rule, so the same pair may react faster in another way, and its molecules may never have been made. Each is taken as a monomer, though some, such as BH3 and many of Al's, dimerise. Formulas show which atoms are joined, and no multiple bonds.", "method": {"program": "PySCF 2.15.1, in Gaussian basis sets with density fitting. Elements beyond Kr have scalar-relativistic core potentials, and lighter ones no relativity.", "search": "The learned potential OrbMol-v2 searched each molecule's shapes, conformers and spins. It sought the path from random guesses with the bonds half made, and by drawing the free molecules together, and followed each saddle down on both sides. Isomers of one complex are taken to interconvert freely.", "structures": "The lowest few forms of each molecule and the lowest path's saddles were relaxed in ωB97X-D3(BJ), in def2-TZVP with def2-SVP on C and H. So were that path's intermediates, and the reactants' complex and the deepest one where the potential binds them by over 34 kJ/mol, in one whole spin. That functional also gave the harmonic vibrations (by finite differences), the dipoles, the Mayer bond orders and the Hirshfeld charges, whose free atoms are spherical, spin-restricted Hartree–Fock ones.", "energies": "Single points on those structures in def2-TZVPD, with no counterpoise correction. ωB97M-V is the main method, and each molecule has the spin that is lowest in it. Open shells are unrestricted, and so is a singlet saddle, pair's complex or molecule with a partly filled d shell, where ωB97X-D3(BJ) finds that lower. Those states were tested for stability only in that functional, from which the others start. The d⁰ molecules of Cr, Ru and Os were tested too, unless a doubt says otherwise, but are taken as open shells only where all four functionals prefer that by 8 kJ/mol or more, since exact exchange favours it. Other singlet molecules are restricted and untested. r²SCAN has no exact exchange, and usually puts barriers too low. Spin–orbit coupling is left out, but for the levels of free O, OH and halogen atoms, which are from separate first-order PBE0 runs in our DFT code.", "CCSD(T)": "On restricted Hartree–Fock orbitals with a frozen core, in def2-TZVPP, plus MP2's change on going to def2-QZVPP. It isn't extrapolated to a complete basis. Transition metals' outer s and p shells, and the d shells of Ga to Br and In to I, are correlated in these valence bases with no counterpoise correction, which overbinds their saddles and complexes (by up to 26 kJ/mol, or 39%, in a few tests in MP2).", "thermal_terms": "Ideal gases at 1 bar, of rigid rotors with unscaled harmonic vibrations, each in one conformer. The entropy of modes under about 100 cm⁻¹ is damped by Grimme's formula. All the methods share these terms.", "rates": "Transition-state theory from the free reactants over each saddle, with Eckart's tunnelling. That is in series with their meeting, as hard spheres 5 Å across, and with the products' parting, by detailed balance with such a meeting (or for a single product, with its falling apart at kT/h). They're forward rates, in the limit of high pressure, with any complex in a steady state. An error of 10 kJ/mol changes one eightfold at 300 °C. The shared entropies' error can be tenfold too, and isn't in the spread."}, "known_errors": ["Against measurements on small molecules, ωB97M-V missed three of our five marks. Its reaction enthalpies are off by 7 kJ/mol on average (8%) in 27 cases with no transition metal, which passed, and by 20 (24%) in 14 with one, which missed. Its 16 rates of abstraction are off threefold on average, which passed. Its 12 other rates are off twentyfold, and their changes between like cases by 106%, which missed. The worst are its only two of transition metals: Ti(NMe2)4 with NH3 is ten million times too slow, for no known reason, and Fe(CO)4 with H2, which changes spin, 20,000 times too fast. Its 20 activation energies are off by 7 kJ/mol (42%), which missed. In that order CCSD(T), which lacks that Ti case, is off by 6%, 16%, elevenfold, eightfold and 21%. Four more cases have no calculated rate. Nearly all the rates are of silanes and germanes, and none is of Mo, W, Ru, Rh or Ir, nor of an exchange between centres, a silylation, an addition to an oxo or a transfer of O.", "In 47 random cases with a rate, most of them small, a separate search from other random starts gave one over ten times higher in 1 (2%), by 300,000 times, and over ten times lower in 2.", "DFT refines only the potential's lowest saddle for a stage, unless that fails. "], "molecules": {"PtCl2(CO)2": {"spin": "singlet", "reacting_bonds": ["Pt–Cl 2.28 Å, order 0.81"], "charges_e": ["Pt +0.33"], "dipole_D": 5.68, "symmetry_number": 2}, "SiH3": {"spin": "doublet", "dipole_D": 0.01, "symmetry_number": 3}, "PtCl(CO)2": {"spin": "doublet", "charges_e": ["Pt +0.23"], "dipole_D": 3.62, "symmetry_number": 1}, "SiH3Cl": {"spin": "singlet", "reacting_bonds": ["Si–Cl 2.05 Å, order 1.13"], "charges_e": ["Si +0.34"], "dipole_D": 1.34, "symmetry_number": 3}}, "reaction_enthalpy_at_298_K_kJ_mol": {"ωB97M-V": -141.8, "PW6B95-D3(BJ)": -135.6, "PBE0-D3(BJ)": -126.7, "r²SCAN-D4": -119.8, "CCSD(T)": -125.3, "range": "22.0 kJ/mol, 17% of their mean size", "signs": "agree"}, "of_which_zero_point_kJ_mol": 4.7, "reaction_entropy_at_298_K_J_mol_K": 25.5, "ωB97M-V_reaction_free_energy_at_1_bar_kJ_mol": {"100 °C": -151.2, "200 °C": -153.5, "300 °C": -155.7, "400 °C": -157.8}, "paths": [{"whole_spin": "doublet", "tries": 264, "path": "The lowest found. A lower one may exist.", "stages": [{"saddle_between": "the reactants' complex and the products' complex, by descents in DFT", "imaginary_mode_cm-1": "61i", "enthalpy_over_the_free_reactants_at_298_K_kJ_mol": {"ωB97M-V": -65.1, "PW6B95-D3(BJ)": -62.3, "PBE0-D3(BJ)": -54.6, "r²SCAN-D4": -49.2, "CCSD(T)": -49.3, "range": "15.9 kJ/mol, 28% of their mean size", "signs": "agree"}, "of_which_zero_point_kJ_mol": 7.6, "entropy_at_298_K_J_mol_K": -146.0, "parting": ["Pt–Cl 2.48 Å, order 0.52"], "forming": ["Si–Cl 2.62 Å, order 0.35"], "other_bonds_between_the_two": ["Pt–Si 2.42 Å, order 0.65", "Cl–Si 3.08 Å, order 0.13"], "charge_on_the_first_reactants_atoms_e": 0.03, "spin_on_them": 0.89, "structure_Å": "Pt 0.00 0.00 0.00; C -0.61 -1.77 -0.37; O -1.00 -2.81 -0.58; C -0.05 0.80 -1.91; O 0.18 1.22 -2.93; Cl 1.08 1.94 0.65; Cl -1.43 0.01 2.03; Si 1.06 -0.83 2.02; H 0.53 -2.15 2.41; H 2.38 -1.06 1.36; H 1.23 0.10 3.14"}], "lowest_complexes_found": [{"what": "the reactants' complex", "enthalpy_over_the_free_reactants_at_298_K_kJ_mol": {"ωB97M-V": -76.8, "PW6B95-D3(BJ)": -64.7, "PBE0-D3(BJ)": -58.0, "r²SCAN-D4": -52.2, "range": "24.6 kJ/mol, 39% of their mean size", "signs": "agree"}, "entropy_at_298_K_J_mol_K": -129.0, "parting": ["Pt–Cl 2.30 Å, order 0.77"], "forming": ["Si–Cl 3.05 Å, order 0.12"], "other_bonds_between_the_two": ["Pt–Si 2.36 Å, order 0.81"], "charge_on_the_first_reactants_atoms_e": 0.02, "spin_on_them": 0.97}]}], "rates": {"°C": [100, 200, 300, 400], "log10_rate_constant_cm3_per_molecule_and_s": {"ωB97M-V": [-9.4, -9.3, -9.3, -9.4], "PW6B95-D3(BJ)": [-9.4, -9.3, -9.3, -9.4], "PBE0-D3(BJ)": [-9.4, -9.3, -9.4, -9.7], "r²SCAN-D4": [-9.4, -9.4, -9.6, -10.0], "CCSD(T)": [-9.4, -9.4, -9.6, -10.0], "range": [0.0, 0.1, 0.3, 0.6]}, "ωB97M-V_log10_chance_per_collision": [0.0, 0.0, 0.0, -0.1], "ωB97M-V_limited_at_300_°C_by": "the reactants' meeting, so this is only a ceiling, and the need to line up can make the real rate far lower", "ωB97M-V_tunnelling_factor_at_the_highest_saddle": [1.0, 1.0, 1.0, 1.0]}, "doubts": ["An open 5d shell has strong spin–orbit coupling, which is left out, and can move these energies by tens of kJ/mol.", "Some of these results are doubtful; see the notes after them."], "notes_on_the_results": {"doubts": ["Its highest saddle lies below the free reactants in electronic energy, where transition-state theory overstates the rate. No barrier was sought on the way into the complex before it."]}, "run_times": ["search over shapes, conformers and spins, with the learned potential OrbMol-v2, 4 runs (4 to 7 atoms): 12 to 25 s each on 4 vCPUs (AMD EPYC, Intel Xeon).", "ωB97X-D3(BJ) relaxations and vibrations, and single points in four functionals, in PySCF, 2 runs (6 to 7 atoms): 400 to 2,332 s each on 16 vCPUs (AMD EPYC).", "ωB97X-D3(BJ) relaxations and vibrations, and single points in four functionals, in PySCF, 2 runs (4 to 5 atoms): 22 to 37 s each on 4 vCPUs (AMD EPYC).", "search for a reaction's path, with the learned potential OrbMol-v2, 2 runs (11 atoms): 210 to 440 s each on 16 vCPUs (AMD EPYC, Intel Xeon).", "ωB97X-D3(BJ) saddle search and vibrations, and single points in four functionals, in PySCF (11 atoms): 3,644 s on 8 vCPUs (AMD EPYC).", "ωB97X-D3(BJ) relaxation of a complex, its vibrations, and single points in four functionals, in PySCF (11 atoms): 1,294 s on 8 vCPUs (AMD EPYC).", "CCSD(T) in a triple-zeta basis, and MP2 in that and a quadruple-zeta one, in PySCF (11 atoms): 11,063 s on 32 vCPUs (AMD EPYC).", "CCSD(T) in a triple-zeta basis, and MP2 in that and a quadruple-zeta one, in PySCF, 2 runs (6 to 7 atoms): 822 to 2,374 s each on 16 vCPUs (AMD EPYC).", "CCSD(T) in a triple-zeta basis, and MP2 in that and a quadruple-zeta one, in PySCF, 2 runs (4 to 5 atoms): 16 to 24 s each on 4 vCPUs (AMD EPYC)."]}